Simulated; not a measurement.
{"formula": "BaY2Ge3O10", "space_group": "P2_1/m", "property": "elastic stiffness", "method": {"name": "r²SCAN, from the stresses under strains of about 1% with the atoms relaxed, at 0 K", "program": "dft", "known_error": "In our tests of r²SCAN on semiconductors and insulators without moments, the bulk modulus was typically 6% from the measured one (167 crystals), and the shear modulus 4%, mostly too high (57)."}, "notes": ["The constants are the independent ones, in Voigt's notation, with x along a and y in the plane of a and b.", "The first three moduli are a polycrystal's, as Hill's means of Reuss's and Voigt's bounds, and they give the sound speeds and the Debye temperature. The hydrostatic bulk modulus is a single crystal's, in the limit of zero pressure. The minimum conductivity is Cahill's estimate of what vibrations alone would carry in the same solid fully disordered, at high temperature, and isn't the crystal's.", "An elastically stable crystal can still have unstable vibrations.", "The remaining notes are on the crystal's structure and ground state.", "The gap in r²SCAN is typically 20 to 30% too narrow, by our tests."], "structure": {"cell": {"a": 5.599, "b": 12.425, "c": 7.001, "beta": 106.41}, "sites": [["Ba", "2e", 0.2344, 0.25, 0.4879], ["Y", "4f", 0.1518, 0.6012, 0.1758], ["Ge", "2e", 0.4199, 0.25, 0.0246], ["Ge", "4f", 0.3052, 0.5523, 0.7017], ["O", "2e", 0.1202, 0.25, 0.8604], ["O", "2e", 0.6583, 0.25, 0.9119], ["O", "4f", 0.1165, 0.5402, 0.8633], ["O", "4f", 0.1358, 0.6174, 0.4875], ["O", "4f", 0.4318, 0.1384, 0.184], ["O", "4f", 0.4479, 0.0686, 0.6809]], "relaxed_in": "r²SCAN", "starting_structure": "a guess, made by putting other elements into another crystal's structure, and relaxing or resizing it with learned potentials"}, "values": {"bulk_modulus_GPa": 94.7, "shear_modulus_GPa": 36.1, "young_modulus_GPa": 96.1, "poisson_ratio": 0.33, "elastically_stable": true, "elastic_constants_GPa": {"C11": 160, "C12": 74.2, "C13": 66.7, "C22": 121, "C23": 63.9, "C33": 177, "C44": 27.0, "C55": 44.6, "C66": 44.5, "C15": -14.5, "C25": 7.4, "C35": -22.6, "C46": 14.6}, "density_g_per_cm3": 4.93, "hydrostatic_bulk_modulus_GPa": 93.1, "bulk_modulus_bounds_GPa": [93.1, 96.3], "shear_modulus_bounds_GPa": [32.2, 40.0], "universal_anisotropy_index": 1.3, "bulk_over_shear_modulus": 2.62, "young_moduli_along_x_y_z_GPa": [104, 71.2, 124], "linear_compressibilities_along_x_y_z_per_TPa": [2.92, 4.77, 3.05], "longitudinal_sound_speed_km_per_s": 5.38, "transverse_sound_speed_km_per_s": 2.71, "mean_sound_speed_km_per_s": 3.04, "debye_temperature_K": 370, "minimum_lattice_thermal_conductivity_W_per_m_K": 1.0}, "ground_state": {"method": "r²SCAN", "program": "dft", "energy_above_hull_meV_per_atom": 2, "magnetic_order": "none"}, "run_times": {"this_property": ["r²SCAN relaxation in a fixed cell for the elastic constants, 9 runs (32 atoms, 40 k-points): from 27 s (5 steps) to 73 s (6 steps) on 16 vCPUs, summing to 6.3 min."]}}